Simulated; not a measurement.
{"formula": "Ta2Ru5B2P", "space_group": "P4/mbm", "property": "orbital make-up of the electronic states", "method": {"name": "r²SCAN, with Löwdin's projections of the states", "program": "our DFT code", "known_error": "In our tests on 61 crystals, our DFT code and VASP agreed within 0.05 eV on a centre and 1 point on a share nine times in ten, but another choice of orbitals often changes a share by 10 to 60% of itself, and typically moves a centre by 0.1 eV, or by 0.3 for an early metal's d and 0.7 for a metal's p."}, "notes": ["Our DFT code projects the states on free atoms' orbitals, made orthogonal by Löwdin's method, and our own script averages over energy, so counts and shares are approximate.", "A shell's centre is the mean energy of the middle 80% of its filled states, over all its element's atoms, and its marks are the means around their 10% and 90% points. Its count includes its share of the bonds, so a formally empty shell has one too.", "Energies are from the Fermi level, and states are counted down to −12 eV, or −17 for Ta 5d, B 2p and P 3p. A shell may have gaps between its marks, so its centre is a mean and needn't be a level. Weight in a distant band can pull a mark far out, and the centre too.", "Densities of states are of both spins, and are converged to about 5%, except beside narrow peaks and in dips. Those at the Fermi level are averaged over about 0.1 eV, so beside a steep edge they take in its tail.", "The rest of the states lies in shells that aren't named, such as most elements' outer s, or in no orbital, as between the atoms. Most metals' empty p shells aren't projected on, so their neighbours' counts and shares take in part of that weight.", "These states are calculated without spin–orbit coupling, which would split Ta 5d."], "values": {"filled_shells": {"Ta 5d": {"electrons_per_atom": 3.7, "centre_eV": -3.35, "lower_mark_eV": -6.5, "upper_mark_eV": -0.8}, "Ru 4d": {"electrons_per_atom": 7.2, "centre_eV": -3.57, "lower_mark_eV": -6.5, "upper_mark_eV": -1.3}, "B 2p": {"electrons_per_atom": 2.5, "centre_eV": -5.05, "lower_mark_eV": -7.2, "upper_mark_eV": -2.1}, "P 3p": {"electrons_per_atom": 3.3, "centre_eV": -5.84, "lower_mark_eV": -8.0, "upper_mark_eV": -2.6}}, "states_at_the_fermi_level_per_eV_per_atom": 0.23, "mean_states_per_eV_per_atom_in_ranges_from_the_fermi_level": {"−1.5 to 0 eV": 0.44, "−0.3 to 0 eV": 0.26, "0 to 0.3 eV": 0.24, "0 to 1.5 eV": 0.61}, "shares_at_the_fermi_level_percent": {"Ru 4d": 46, "Ta 5d": 34, "B 2p": 5, "P 3p": 4, "the rest": 11}, "states_at_the_fermi_level_per_eV_per_atom_of_its_element": {"Ta 5d": 0.38, "Ru 4d": 0.21, "B 2p": 0.06, "P 3p": 0.082}}, "structure": {"cell": {"a": 9.199, "c": 2.923}, "sites": [["Ta", "4g", 0.176, 0.676, 0], ["Ru", "2c", 0, 0.5, 0.5], ["Ru", "8j", 0.0668, 0.2083, 0.5], ["B", "4g", 0.3751, 0.8751, 0], ["P", "2a", 0, 0, 0]], "relaxed_in": "r²SCAN", "starting_structure": "a guess, made by putting other elements into another crystal's structure, and relaxing or resizing it with learned potentials"}, "ground_state": {"method": "r²SCAN", "program": "our DFT code", "energy_above_hull_meV_per_atom": 0, "magnetic_order": "none"}, "notes_on_the_results": {"notes": ["Within 1.5 eV of the Fermi level the density of states, per eV and atom and averaged over about 0.1 eV, is highest (0.97) at the upper end of that range. Within 1.5 eV of the Fermi level it is lowest (0.23) at the Fermi level."]}, "run_times": {"this_property": ["Our DFT code, r²SCAN single point with density of states (20 atoms, 192 k-points, 1,078-point k-mesh for the density of states): 40 s on 16 vCPUs (AMD EPYC)."]}}